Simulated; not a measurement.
{"series": "Diffusion of Ti along the Σ17 (530)[001] symmetric tilt boundary of metals", "what_changes": "the host", "about": "These values are gathered from the members' own records, and the series may have further members that aren't given here. A pair of members is compared in the methods that have both. The methods disagree on it if two put it in opposite orders, each by more than any stated margin, and it's otherwise too close to tell if one is within that margin. Signs are counted likewise. A percentage is null where the mean size is within the margin. Agreement between methods doesn't show that they're right.", "quantities": [{"quantity": "activation energy in the easiest direction, in eV", "methods_and_checks": ["r²SCAN forms and saddles in the DFT code, from a learned potential's search, with the other methods as single points on those structures, scaled to their own lattices. They're at 0 K, with one defect in a small periodic cell. Each activation energy counts from the lowest state in its own cell, so a boundary that binds the mover can have a higher one than the crystal and still carry more. H, B, C, N and O were made to travel only as interstitials. This sort missed its lab check, of activation energies in metals. Differences between guests in one metal were off by 0.41 eV, or 148% of their measured size. Differences between metals' self-diffusion were off by 0.50 eV, or 54% of their measured size. Most guests' measurements are of the triple product, which includes segregation, and were compared with the route's top over the guest in the perfect crystal. The median of three of our higher-energy boundaries stood for a polycrystal. Each was taken in its easiest direction, though a real polycrystal needs the harder ones too."], "members": [{"member": "Mo (bcc)", "r²SCAN": 2.72, "PBEsol": 2.69, "RPBE": 2.57}, {"member": "W (bcc)", "r²SCAN": 3.34, "PBEsol": 3.19, "RPBE": 3.13}], "agreement": {"margin": 0.05, "all methods": {"on_each_member's_sign": {"agree": 2, "disagree": 0}, "on_each_pair's_order": {"agree": 1, "disagree": 0}}, "PBEsol against r²SCAN": {"on_each_member's_sign": {"agree": 2, "disagree": 0}, "on_each_pair's_order": {"agree": 1, "disagree": 0}, "mean_difference": -0.09, "mean_absolute_difference_as_percent_of_the_mean_size": 3.0, "mean_absolute_difference_in_changes_between_members_as_percent_of_their_mean_size": 19.4}, "RPBE against r²SCAN": {"on_each_member's_sign": {"agree": 2, "disagree": 0}, "on_each_pair's_order": {"agree": 1, "disagree": 0}, "mean_difference": -0.18, "mean_absolute_difference_as_percent_of_the_mean_size": 5.9, "mean_absolute_difference_in_changes_between_members_as_percent_of_their_mean_size": 9.7}}}, {"quantity": "segregation energy of the lowest state, in eV (negative where it's bound)", "methods_and_checks": ["r²SCAN forms and saddles in the DFT code, from a learned potential's search, with the other methods as single points on those structures, scaled to their own lattices. They're at 0 K, with one defect in a small periodic cell. Each activation energy counts from the lowest state in its own cell, so a boundary that binds the mover can have a higher one than the crystal and still carry more. H, B, C, N and O were made to travel only as interstitials. This sort missed its lab check, of activation energies in metals. Differences between guests in one metal were off by 0.41 eV, or 148% of their measured size. Differences between metals' self-diffusion were off by 0.50 eV, or 54% of their measured size. Most guests' measurements are of the triple product, which includes segregation, and were compared with the route's top over the guest in the perfect crystal. The median of three of our higher-energy boundaries stood for a polycrystal. Each was taken in its easiest direction, though a real polycrystal needs the harder ones too."], "members": [{"member": "Mo (bcc)", "r²SCAN": 0.09, "PBEsol": 0.11, "RPBE": 0.09}, {"member": "W (bcc)", "r²SCAN": -0.01, "PBEsol": 0.09, "RPBE": 0.01}], "agreement": {"margin": 0.05, "all methods": {"on_each_member's_sign": {"agree": 1, "disagree": 0, "too_close_to_tell": 1}, "on_each_pair's_order": {"agree": 0, "disagree": 0, "too_close_to_tell": 1}}, "PBEsol against r²SCAN": {"on_each_member's_sign": {"agree": 1, "disagree": 0, "too_close_to_tell": 1}, "on_each_pair's_order": {"agree": 0, "disagree": 0, "too_close_to_tell": 1}, "mean_difference": 0.06, "mean_absolute_difference_as_percent_of_the_mean_size": null, "mean_absolute_difference_in_changes_between_members_as_percent_of_their_mean_size": 80.0}, "RPBE against r²SCAN": {"on_each_member's_sign": {"agree": 1, "disagree": 0, "too_close_to_tell": 1}, "on_each_pair's_order": {"agree": 1, "disagree": 0}, "mean_difference": 0.01, "mean_absolute_difference_as_percent_of_the_mean_size": null, "mean_absolute_difference_in_changes_between_members_as_percent_of_their_mean_size": 20.0}}}, {"quantity": "activation energy in the easiest direction less the perfect crystal's, in eV", "methods_and_checks": ["r²SCAN forms and saddles in the DFT code, from a learned potential's search, with the other methods as single points on those structures, scaled to their own lattices. They're at 0 K, with one defect in a small periodic cell. Each activation energy counts from the lowest state in its own cell, so a boundary that binds the mover can have a higher one than the crystal and still carry more. H, B, C, N and O were made to travel only as interstitials. This sort missed its lab check, of activation energies in metals. Differences between guests in one metal were off by 0.41 eV, or 148% of their measured size. Differences between metals' self-diffusion were off by 0.50 eV, or 54% of their measured size. Most guests' measurements are of the triple product, which includes segregation, and were compared with the route's top over the guest in the perfect crystal. The median of three of our higher-energy boundaries stood for a polycrystal. Each was taken in its easiest direction, though a real polycrystal needs the harder ones too."], "members": [{"member": "Mo (bcc)", "r²SCAN": -1.83, "PBEsol": -1.69, "RPBE": -1.52}, {"member": "W (bcc)", "r²SCAN": -2.23, "PBEsol": -2.1, "RPBE": -1.85}], "agreement": {"margin": 0.05, "all methods": {"on_each_member's_sign": {"agree": 2, "disagree": 0}, "on_each_pair's_order": {"agree": 1, "disagree": 0}}, "PBEsol against r²SCAN": {"on_each_member's_sign": {"agree": 2, "disagree": 0}, "on_each_pair's_order": {"agree": 1, "disagree": 0}, "mean_difference": 0.135, "mean_absolute_difference_as_percent_of_the_mean_size": 6.7, "mean_absolute_difference_in_changes_between_members_as_percent_of_their_mean_size": 2.5}, "RPBE against r²SCAN": {"on_each_member's_sign": {"agree": 2, "disagree": 0}, "on_each_pair's_order": {"agree": 1, "disagree": 0}, "mean_difference": 0.345, "mean_absolute_difference_as_percent_of_the_mean_size": 17.0, "mean_absolute_difference_in_changes_between_members_as_percent_of_their_mean_size": 17.5}}}, {"quantity": "activation energy of that mover's dilute flux in the easiest direction less the perfect crystal's, in eV (with the segregation energy counted)", "methods_and_checks": ["r²SCAN forms and saddles in the DFT code, from a learned potential's search, with the other methods as single points on those structures, scaled to their own lattices. They're at 0 K, with one defect in a small periodic cell. Each activation energy counts from the lowest state in its own cell, so a boundary that binds the mover can have a higher one than the crystal and still carry more. H, B, C, N and O were made to travel only as interstitials. This sort missed its lab check, of activation energies in metals. Differences between guests in one metal were off by 0.41 eV, or 148% of their measured size. Differences between metals' self-diffusion were off by 0.50 eV, or 54% of their measured size. Most guests' measurements are of the triple product, which includes segregation, and were compared with the route's top over the guest in the perfect crystal. The median of three of our higher-energy boundaries stood for a polycrystal. Each was taken in its easiest direction, though a real polycrystal needs the harder ones too."], "members": [{"member": "Mo (bcc)", "r²SCAN": -1.75, "PBEsol": -1.58, "RPBE": -1.43}, {"member": "W (bcc)", "r²SCAN": -2.24, "PBEsol": -2.01, "RPBE": -1.84}], "agreement": {"margin": 0.05, "all methods": {"on_each_member's_sign": {"agree": 2, "disagree": 0}, "on_each_pair's_order": {"agree": 1, "disagree": 0}}, "PBEsol against r²SCAN": {"on_each_member's_sign": {"agree": 2, "disagree": 0}, "on_each_pair's_order": {"agree": 1, "disagree": 0}, "mean_difference": 0.2, "mean_absolute_difference_as_percent_of_the_mean_size": 10.0, "mean_absolute_difference_in_changes_between_members_as_percent_of_their_mean_size": 12.2}, "RPBE against r²SCAN": {"on_each_member's_sign": {"agree": 2, "disagree": 0}, "on_each_pair's_order": {"agree": 1, "disagree": 0}, "mean_difference": 0.36, "mean_absolute_difference_as_percent_of_the_mean_size": 18.0, "mean_absolute_difference_in_changes_between_members_as_percent_of_their_mean_size": 16.3}}}]}